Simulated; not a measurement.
{"material": "amorphous Si₅₉Ta₄₁ oxide", "family": "silicate, aluminate and oxynitride glasses", "design": {"Al": 0, "Mg": 0, "Sr": 0, "La": 0, "Y": 0, "Sc": 0, "Ta": 41, "Ti": 0, "nitrogen": 0}, "nominal_atomic_percent": {"Si": 18.41, "Ta": 12.79, "O": 68.8}, "method": "One small cell of this glass, which a learned potential quenched from the melt. r²SCAN in the DFT code relaxed the atoms without spin, in a cell whose volume the potential had set, and HSE06 was run on the result. A gap lies between a cell's highest filled and lowest empty levels at Γ, so tail and defect states count. The formation energy is from the elements' crystals and O₂ and N₂ molecules, with no correction. The quench is many orders of magnitude faster than any real melt's, and the glass has no hydrogen or pores, so a deposited film may be denser or lighter. This composition may crystallise or unmix when it is really melted.", "check_against_measurements": "None of these values has been checked against measurements.", "atoms_in_the_cell": {"O": 55, "Si": 15, "Ta": 10}, "shows_crystalline_order": false, "formation_energy_ev_per_atom": -2.931, "r2scan_gap_ev": 4.292, "hse06_gap_ev": 5.421, "relaxation": {"converged": true, "steps": 9, "energy_change_ev": -0.275, "largest_force_left_ev_per_angstrom": 0.049}, "structure_from_the_learned_potential": {"cubic_cell_side_angstrom": 10.836, "positions_angstrom": {"O": [[1.751, 7.318, 1.868], [5.612, 2.527, 2.685], [3.358, 10.296, 8.496], [10.087, 1.311, 8.788], [10.361, 10.091, 7.223], [7.436, 1.251, 0.216], [10.248, 3.065, 4.133], [7.953, 0.139, 7.365], [1.14, 8.366, 8.151], [4.611, 0.271, 3.721], [7.399, 6.578, 8.969], [10.376, 8.745, 2.655], [0.31, 5.757, 0.257], [7.145, 5.644, 6.67], [9.396, 8.089, 8.838], [0.612, 3.558, 9.479], [2.622, 4.607, 5.954], [2.898, 7.006, 6.731], [7.479, 8.142, 6.63], [6.496, 4.938, 2.116], [6.185, 7.408, 3.224], [9.922, 2.28, 0.327], [10.468, 0.293, 4.116], [5.249, 10.83, 6.748], [5.463, 8.583, 5.293], [8.148, 2.803, 2.06], [9.705, 1.63, 6.239], [7.513, 3.808, 4.244], [4.238, 6.323, 1.893], [9.284, 0.261, 1.826], [6.489, 7.113, 0.634], [3.792, 8.702, 2.912], [1.518, 5.794, 8.68], [1.437, 1.343, 10.428], [5.501, 0.947, 9.168], [3.62, 1.913, 7.493], [7.124, 10.28, 4.465], [10.062, 7.46, 6.584], [1.324, 1.848, 5.453], [4.368, 0.616, 0.678], [3.306, 7.662, 9.232], [10.275, 5.684, 3.074], [9.733, 5.367, 8.846], [8.122, 6.369, 4.384], [9.197, 7.424, 0.714], [1.101, 10.721, 2.046], [7.576, 9.627, 10.19], [9.591, 4.94, 6.224], [4.899, 5.851, 5.344], [2.586, 9.618, 0.081], [5.107, 9.212, 10.097], [6.244, 9.922, 1.767], [3.978, 2.572, 4.655], [2.953, 1.84, 2.345], [2.728, 6.544, 4.104]], "Si": [[4.443, 0.576, 8.032], [0.323, 5.153, 9.594], [3.56, 9.184, 9.7], [10.597, 1.69, 4.905], [0.082, 2.118, 9.926], [8.7, 1.611, 1.128], [5.871, 6.422, 1.936], [10.475, 10.362, 2.669], [3.131, 7.237, 2.679], [2.204, 7.16, 8.183], [10.458, 8.569, 7.702], [4.293, 1.784, 3.24], [3.301, 6.053, 5.513], [9.517, 0.606, 7.453], [6.887, 3.501, 2.769]], "Ta": [[2.814, 2.762, 6.03], [2.466, 0.525, 0.924], [5.507, 9.471, 3.398], [9.214, 4.71, 4.453], [10.72, 6.966, 1.789], [6.553, 6.852, 5.316], [8.757, 6.319, 7.522], [6.067, 10.783, 10.786], [6.82, 9.912, 6.238], [7.853, 7.806, 10.302]]}}, "structure_relaxed_by_dft": {"cubic_cell_side_angstrom": 10.836, "positions_angstrom": {"O": [[1.743, 7.313, 1.853], [5.618, 2.518, 2.64], [3.416, 10.249, 8.476], [10.061, 1.265, 8.85], [10.479, 10.097, 7.242], [7.425, 1.25, 0.306], [10.212, 3.042, 4.146], [8.034, 0.052, 7.322], [1.128, 8.324, 8.289], [4.587, 0.251, 3.634], [7.368, 6.675, 8.94], [10.39, 8.747, 2.69], [0.257, 5.749, 0.27], [7.142, 5.688, 6.658], [9.327, 8.147, 8.799], [0.499, 3.56, 9.491], [2.682, 4.574, 5.984], [2.837, 6.999, 6.746], [7.558, 8.131, 6.526], [6.468, 4.947, 2.144], [6.124, 7.428, 3.209], [9.981, 2.19, 0.424], [10.552, 0.275, 4.172], [5.29, 0.016, 6.708], [5.497, 8.602, 5.293], [8.18, 2.881, 2.069], [9.78, 1.633, 6.291], [7.471, 3.804, 4.269], [4.21, 6.302, 1.9], [9.202, 0.278, 1.992], [6.5, 7.096, 0.643], [3.768, 8.68, 2.92], [1.541, 5.749, 8.735], [1.498, 1.395, 10.356], [5.54, 0.897, 9.14], [3.622, 1.874, 7.487], [7.128, 10.322, 4.433], [10.124, 7.449, 6.615], [1.358, 1.9, 5.45], [4.358, 0.614, 0.657], [3.343, 7.628, 9.24], [10.271, 5.717, 3.065], [9.738, 5.439, 8.804], [8.089, 6.366, 4.32], [9.234, 7.499, 0.687], [1.008, 10.775, 1.955], [7.544, 9.643, 10.153], [9.542, 4.98, 6.149], [4.875, 5.889, 5.326], [2.562, 9.635, 0.042], [5.105, 9.2, 10.165], [6.25, 9.885, 1.765], [4.035, 2.528, 4.619], [2.935, 1.837, 2.315], [2.677, 6.531, 4.119]], "Si": [[4.471, 0.544, 8.002], [0.29, 5.162, 9.599], [3.58, 9.155, 9.703], [10.622, 1.701, 4.925], [0.064, 2.096, 9.958], [8.699, 1.608, 1.209], [5.837, 6.42, 1.936], [10.462, 10.367, 2.712], [3.109, 7.213, 2.692], [2.201, 7.124, 8.231], [10.483, 8.568, 7.731], [4.296, 1.761, 3.163], [3.286, 6.054, 5.53], [9.568, 0.569, 7.478], [6.877, 3.517, 2.78]], "Ta": [[2.887, 2.737, 5.997], [2.435, 0.52, 0.883], [5.49, 9.439, 3.37], [9.18, 4.721, 4.411], [10.711, 6.978, 1.779], [6.555, 6.848, 5.294], [8.726, 6.417, 7.533], [6.048, 10.805, 10.786], [6.842, 9.91, 6.179], [7.831, 7.833, 10.322]]}}, "run_times": ["a learned potential's quench at 7 K/ps in LAMMPS, 4 melts to a run, 4 runs (397 to 404 atoms): 3,228 to 3,266 s each on 4 vCPUs (AMD EPYC).", "a learned potential's quench of 6 small cells in LAMMPS (80 atoms): 157 s on 4 vCPUs (AMD EPYC).", "r²SCAN relaxation, 6 runs (77 to 80 atoms): 28 to 156 s each on 16 vCPUs (AMD EPYC, Intel Xeon).", "r²SCAN single point, 6 runs (77 to 80 atoms): 6 to 24 s each on 16 vCPUs (AMD EPYC, Intel Xeon).", "HSE06 single point, 6 runs (77 to 80 atoms): 13 to 35 s each on 16 vCPUs (AMD EPYC, Intel Xeon)."]}